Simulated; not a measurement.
{"formula": "CsHfPS5", "space_group": "P-1", "property": "Bader charges", "method": {"name": "r²SCAN+rVV10, with Bader's analysis of the density", "program": "our DFT code", "known_error": "In our tests on over 100 crystals, our DFT code's and VASP's mean charges of an element differed by 0.01 e in the median, and by about 0.3 e at most, in perchlorates, where our DFT code's match a calculation with all the electrons."}, "notes": ["Sites are numbered by element in the order of the structure's list, and are given only where an element's atoms differ by 0.05 e or more.", "A Bader charge is not an oxidation state: in a salt it's usually smaller, and in an alloy it also counts how the atoms share the space.", "Our own script averages the atoms' charges, and gives any maximum of the density on a bond between two like atoms of a non-metal or metalloid to those atoms.", "The values leave out spin–orbit coupling.", "The remaining notes are on the crystal's structure and ground state.", "The gap in r²SCAN+rVV10 is typically 20 to 30% too narrow, by our tests."], "caution": "The crystal's structure or ground state is in some doubt; see the notes after the results.", "values": {"mean_charges_e": {"Cs": 0.83, "Hf": 2.22, "P": 1.64, "S": -0.94}, "charges_of_unlike_sites_e": {"S1": -0.93, "S2": -1.08, "S3": -0.98, "S4": -0.84, "S5": -0.87}, "mean_basin_volumes_Å3": {"Cs": 36.7, "Hf": 12.4, "P": 10.0, "S": 31.8}}, "structure": {"cell": {"a": 6.652, "b": 7.446, "c": 9.2, "alpha": 104.35, "beta": 98.03, "gamma": 91.83}, "sites": [["Cs", "2i", 0.238, 0.1717, 0.4891], ["Hf", "2i", -0.0013, 0.2265, 0.0014], ["P", "2i", 0.218, 0.5903, 0.2697], ["S", "2i", 0.0921, 0.4484, 0.8251], ["S", "2i", 0.1617, 0.9647, 0.8624], ["S", "2i", 0.2581, 0.6652, 0.4937], ["S", "2i", 0.3335, 0.3423, 0.1752], ["S", "2i", 0.3358, 0.7871, 0.1755]], "relaxed_in": "r²SCAN+rVV10", "starting_structure": "a guess, made by putting other elements into another crystal's structure, and relaxing or resizing it with learned potentials"}, "ground_state": {"method": "r²SCAN+rVV10", "program": "our DFT code", "energy_above_hull_meV_per_atom": 0, "magnetic_order": "none"}, "notes_on_the_results": {"notes": ["The remaining notes are on the crystal's structure and ground state.", "The crystal's relaxation moved far from the starting structure."]}, "run_times": {"this_property": ["Our DFT code, r²SCAN+rVV10 single point with Bader charges (16 atoms, 96 k-points): 34 s on 16 vCPUs (Intel Xeon)."]}}